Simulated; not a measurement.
{"formula": "Sr2RhPt3", "space_group": "R-3m", "property": "orbital make-up of the electronic states", "method": {"name": "r²SCAN, with Löwdin's projections of the states", "program": "our DFT code", "known_error": "In our tests on 61 crystals, our DFT code and VASP agreed within 0.05 eV on a centre and 1 point on a share nine times in ten, but another choice of orbitals often changes a share by 10 to 60% of itself, and typically moves a centre by 0.1 eV, or by 0.3 for an early metal's d and 0.7 for a metal's p."}, "notes": ["Our DFT code projects the states on free atoms' orbitals, made orthogonal by Löwdin's method, and our own script averages over energy, so counts and shares are approximate.", "A shell's centre is the mean energy of the middle 80% of its filled states, over all its element's atoms, and its marks are the means around their 10% and 90% points. Its count includes its share of the bonds, so a formally empty shell has one too.", "Energies are from the Fermi level, and states are counted down to −12 eV. A shell may have gaps between its marks, so its centre is a mean and needn't be a level. Weight in a distant band can pull a mark far out, and the centre too.", "Densities of states are of both spins, and are converged to about 5%, except beside narrow peaks and in dips. Those at the Fermi level are averaged over about 0.1 eV, so beside a steep edge they take in its tail.", "The rest of the states lies in shells that aren't named, such as most elements' outer s, or in no orbital, as between the atoms. Most metals' empty p shells aren't projected on, so their neighbours' counts and shares take in part of that weight.", "The empty d shell of Sr is projected on for the shares, and not for the counts.", "The d shell of Sr is wide enough to take in part of the neighbours' states, so its weight at the Fermi level can be too high.", "These states are calculated without spin–orbit coupling, which would split Pt 5d."], "structure": {"cell": {"a": 5.497, "c": 13.478}, "sites": [["Sr", "6c", 0, 0, 0.3744], ["Rh", "3a", 0, 0, 0], ["Pt", "9d", 0.5, 0, 0.5]], "relaxed_in": "r²SCAN", "starting_structure": "a guess, made by putting other elements into another crystal's structure, and relaxing or resizing it with learned potentials"}, "values": {"filled_shells": {"Rh 4d": {"electrons_per_atom": 8.6, "centre_eV": -1.9, "lower_mark_eV": -4.3, "upper_mark_eV": -0.7}, "Pt 5d": {"electrons_per_atom": 9.2, "centre_eV": -3.22, "lower_mark_eV": -4.9, "upper_mark_eV": -1.3}}, "states_at_the_fermi_level_per_eV_per_atom": 0.33, "mean_states_per_eV_per_atom_in_ranges_from_the_fermi_level": {"−1.5 to 0 eV": 0.87, "−0.3 to 0 eV": 0.39, "0 to 0.3 eV": 0.35, "0 to 1.5 eV": 0.42}, "shares_at_the_fermi_level_percent": {"Pt 5d": 50, "Rh 4d": 28, "Sr 4d": 11, "the rest": 11}, "states_at_the_fermi_level_per_eV_per_atom_of_its_element": {"Sr 4d": 0.1, "Rh 4d": 0.55, "Pt 5d": 0.33}}, "ground_state": {"method": "r²SCAN", "program": "our DFT code", "energy_above_hull_meV_per_atom": 0, "magnetic_order": "none"}, "notes_on_the_results": {"notes": ["Within 1.5 eV of the Fermi level the density of states, per eV and atom and averaged over about 0.1 eV, is highest (1.35) at the lower end of that range. Within 1.5 eV of the Fermi level it is lowest (0.21) at +1.05 eV."]}, "run_times": {"this_property": ["Our DFT code, r²SCAN single point with density of states, 2 runs (6 atoms, 8×8×8 k-mesh, 15×15×15 k-mesh for the density of states): 13 to 15 s each on 16 vCPUs (AMD EPYC).", "Of these, the runs added for the analysis of the shells (methods run: r²SCAN) used 3.5 vCPU-minutes.", "Of these, the runs added for the analysis of the Fermi level (methods run: r²SCAN) used 4.0 vCPU-minutes.", "A calculation may also rest on runs that weren't added for it."]}}